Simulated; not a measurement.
{"formula": "SrPt2AlSn", "space_group": "P4/nmm", "property": "Bader charges", "method": {"name": "r²SCAN, with Bader's analysis of the density", "program": "our DFT code", "known_error": "In our tests on over 100 crystals, our DFT code's and VASP's mean charges of an element differed by 0.01 e in the median, and by about 0.3 e at most, in perchlorates, where our DFT code's match a calculation with all the electrons."}, "notes": ["Sites are numbered by element in the order of the structure's list, and are given only where an element's atoms differ by 0.05 e or more.", "A Bader charge is not an oxidation state: in a salt it's usually smaller, and in an alloy it also counts how the atoms share the space.", "Our own script averages the atoms' charges, and gives any maximum of the density on a bond between two like atoms of a non-metal or metalloid to those atoms.", "Electrons between the atoms, as in an electride, count as an atom's unless the density has a maximum there.", "The values leave out spin–orbit coupling."], "caution": "The crystal's structure or ground state is in some doubt; see the notes after the results.", "values": {"mean_charges_e": {"Sr": 1.42, "Pt": -1.84, "Al": 1.78, "Sn": 0.48}, "charges_of_unlike_sites_e": {"Pt1": -0.98, "Pt2": -2.7}, "mean_basin_volumes_Å3": {"Sr": 18.5, "Pt": 29.8, "Al": 8.3, "Sn": 20.9}}, "structure": {"origin_choice": 2, "cell": {"a": 4.43, "c": 10.934}, "sites": [["Sr", "2c", 0.25, 0.25, 0.2556], ["Pt", "2a", 0.75, 0.25, 0], ["Pt", "2c", 0.25, 0.25, 0.6156], ["Al", "2b", 0.75, 0.25, 0.5], ["Sn", "2c", 0.25, 0.25, 0.8644]], "relaxed_in": "r²SCAN", "starting_structure": "a guess, made by putting other elements into a known structure and scaling its cell"}, "ground_state": {"method": "r²SCAN", "program": "our DFT code", "energy_above_hull_meV_per_atom": 77, "magnetic_order": "none"}, "notes_on_the_results": {"notes": ["The remaining notes are on the crystal's structure and ground state.", "The crystal's relaxation moved far from the starting structure."]}, "run_times": {"this_property": ["Our DFT code, r²SCAN single point with Bader charges (10 atoms, 384 k-points): 23 s on 4 vCPUs (AMD EPYC)."]}}